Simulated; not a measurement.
{"formula": "ZrAt2Br", "space_group": "Cmcm", "property": "orbital make-up of the electronic states", "method": {"name": "r²SCAN+rVV10, with Löwdin's projections of the states", "program": "our DFT code", "known_error": "In our tests on 61 crystals, our DFT code and VASP agreed within 0.05 eV on a centre and 1 point on a share nine times in ten, but another choice of orbitals often changes a share by 10 to 60% of itself, and typically moves a centre by 0.1 eV, or by 0.3 for an early metal's d and 0.7 for a metal's p."}, "notes": ["Our DFT code projects the states on free atoms' orbitals, made orthogonal by Löwdin's method, and our own script averages over energy, so counts and shares are approximate.", "A shell's centre is the mean energy of the middle 80% of its filled states, over all its element's atoms, and its marks are the means around their 10% and 90% points. Its count includes its share of the bonds, so a formally empty shell has one too.", "Energies are from the Fermi level, and states are counted down to −17 eV. A shell may have gaps between its marks, so its centre is a mean and needn't be a level. Weight in a distant band can pull a mark far out, and the centre too.", "Densities of states are of both spins, and are converged to about 5%, except beside narrow peaks and in dips. Those at the Fermi level are averaged over about 0.1 eV, so beside a steep edge they take in its tail.", "The rest of the states lies in shells that aren't named, such as most elements' outer s, or in no orbital, as between the atoms. Most metals' empty p shells aren't projected on, so their neighbours' counts and shares take in part of that weight.", "These states are calculated without spin–orbit coupling, which would split At 6p and Br 4p.", "The remaining notes are on the crystal's structure and ground state.", "Nearly all the compounds of At from which the hull is built are copies of like elements' compounds, so a missing competing phase is likelier than usual.", "Spin–orbit coupling, left out unless a result names it, is strong in At. In our r²SCAN tests it raised four astatides' formation energies by 0.2 eV per At atom, lowered KAtF₄'s by as much, and narrowed the astatides' gaps by up to 0.9 eV."], "values": {"filled_shells": {"Zr 4d": {"electrons_per_atom": 2.8, "centre_eV": -3.7, "lower_mark_eV": -7.0, "upper_mark_eV": -0.8}, "At 6p": {"electrons_per_atom": 5.2, "centre_eV": -3.74, "lower_mark_eV": -5.3, "upper_mark_eV": -2.5}, "Br 4p": {"electrons_per_atom": 5.3, "centre_eV": -5.07, "lower_mark_eV": -6.1, "upper_mark_eV": -3.5}}, "states_at_the_fermi_level_per_eV_per_atom": 0.25, "mean_states_per_eV_per_atom_in_ranges_from_the_fermi_level": {"−1.5 to 0 eV": 0.12, "−0.3 to 0 eV": 0.13, "0 to 0.3 eV": 0.66, "0 to 1.5 eV": 0.76}, "shares_at_the_fermi_level_percent": {"Zr 4d": 76, "At 6p": 14, "Br 4p": 4, "the rest": 5}, "states_at_the_fermi_level_per_eV_per_atom_of_its_element": {"Zr 4d": 0.77, "At 6p": 0.073, "Br 4p": 0.043}}, "structure": {"cell": {"a": 13.436, "b": 6.953, "c": 6.455}, "sites": [["Zr", "4a", 0, 0, 0], ["At", "8g", 0.1608, 0.1917, 0.25], ["Br", "4c", 0, 0.6894, 0.25]], "relaxed_in": "r²SCAN+rVV10", "starting_structure": "a guess, made by putting other elements into another crystal's structure, with its cell estimated from like compounds, by learned potentials and a fit to DFT's volumes"}, "ground_state": {"method": "r²SCAN+rVV10", "program": "our DFT code", "energy_above_hull_meV_per_atom": 7, "magnetic_order": "none"}, "notes_on_the_results": {"notes": ["Within 1.5 eV of the Fermi level the density of states, per eV and atom and averaged over about 0.1 eV, is highest (1.85) at +0.45 eV. It stays above half of that from +0.28 to +0.88 eV. Within 1.5 eV of the Fermi level it is lowest (0.097) at −0.30 eV."]}, "run_times": {"this_property": ["Our DFT code, r²SCAN+rVV10 single point with density of states (8 atoms, 6×6×6 k-mesh, 1,210-point k-mesh for the density of states): 45 s on 16 vCPUs (Intel Xeon)."]}}